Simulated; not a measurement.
{"formula": "Li4CrPo3O12", "space_group": "P2", "property": "magnetic ground state among collinear orders", "method": {"name": "r²SCAN", "program": "dft", "known_error": "On insulators without a U in our tests, it told rightly whether a magnet has a net moment or is an antiferromagnet in 124 of 135, missed measured ordered moments by 0.4 μB on average, and gave an order to 9 of 22 that really have none."}, "notes": ["The moments are spins alone, and a site's is that within a sphere whose radius is about 0.4 of its atom's shortest bond.", "A label such as O1 counts that element's sites, in the structure's order.", "The values with spin–orbit coupling rest on a further run, with no atom moved and the spins started along c. All the others leave it out.", "Nearly all the compounds of Po from which the hull is built are copies of like elements' compounds, so a missing competing phase is likelier than usual."], "caution": "Some of these results are doubtful; see the notes after them.", "structure": {"cell": {"a": 4.99, "b": 8.959, "c": 5.297, "beta": 93.68}, "sites": [["Li", "1a", 0, 0, 0], ["Li", "1b", 0, 0.3991, 0.5], ["Li", "1c", 0.5, 0.8175, 0], ["Li", "1d", 0.5, 0.4999, 0.5], ["Cr", "1a", 0, 0.5871, 0], ["Po", "1b", 0, 0.761, 0.5], ["Po", "1c", 0.5, 0.3016, 0], ["Po", "1d", 0.5, 0.0856, 0.5], ["O", "2e", 0.2029, 0.7465, 0.1728], ["O", "2e", 0.2046, 0.5909, 0.6977], ["O", "2e", 0.2346, 0.918, 0.686], ["O", "2e", 0.2404, 0.4532, 0.1604], ["O", "2e", 0.2731, 0.1332, 0.1454], ["O", "2e", 0.2906, 0.2801, 0.6595]], "relaxed_in": "r²SCAN", "starting_structure": "a guess, made by putting other elements into another crystal's structure, with its cell estimated from like compounds, by learned potentials and a fit to DFT's volumes"}, "values": {"magnetic_order": "antiferromagnetic", "kind_of_order_is_decided_in_this_method": true, "net_moment_μB_per_formula_unit": 0.0, "site_moments_μB": {"Cr": [1.56, -1.56], "O1": [0.04, -0.04], "O4": [0.05, -0.05]}, "with_spin_orbit": {"sizes_of_spin_moments_μB": {"Cr": 1.56}}, "without_it_on_the_same_k_points": {"sizes_of_spin_moments_μB": {"Cr": 1.56}}, "list_of_orders": [{"order": "the ground state's order (spins opposed in all of the Cr–Cr pairs at 4.99 Å, all at 5.30 Å and none at 8.96 Å)", "energy_meV_per_magnetic_atom": -21}, {"order": "spins opposed in all of the Cr–Cr pairs at 4.99 Å, all at 5.30 Å and all at 8.96 Å", "energy_meV_per_magnetic_atom": -21}, {"order": "spins opposed in none of the Cr–Cr pairs at 4.99 Å, all at 5.30 Å and none at 8.96 Å", "energy_meV_per_magnetic_atom": -17.5}, {"order": "spins opposed in none of the Cr–Cr pairs at 4.99 Å, all at 5.30 Å and all at 8.96 Å", "energy_meV_per_magnetic_atom": -17.5}, {"order": "parallel spins", "energy_meV_per_magnetic_atom": 0}]}, "ground_state": {"method": "r²SCAN", "program": "dft", "energy_above_hull_meV_per_atom": 152}, "notes_on_the_results": {"notes": ["By their coarse meshes of k-points, the list's energies can be several meV off.", "Spins are opposed in all of the Cr–Cr pairs at 4.99 Å and in all at 5.30 Å. The spins form alternating (1 0 −1) layers, 3.7 Å apart.", "This is the lowest state found from nine collinear starts. The list's distances and energies, per Cr, are from rougher runs with fewer k-points, on the structure relaxed from parallel spins. With the two compared states relaxed and with the full k-points, this state lies 22 meV per Cr below parallel spins. The list leaves out further states, from −2.7 up.", "The ground state's band edges weren't searched for again with spin–orbit coupling, so its gap with that may be too wide.", "Without a U, the gap in r²SCAN of a compound with moments on an open d shell can be several times too narrow."]}}